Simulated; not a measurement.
{"property": "how strain changes a point defect's energies", "host": "zircon-type ZrSiO4", "formula": "ZrSiO4", "defect": "P on a site of Si", "symbol": "P_Si", "method": "Plane-wave PAW DFT, in a supercell of 180 sites with one k-point away from Γ, Gaussian smearing of 0.01 eV and no symmetry, at 0 K and without vibrations, dispersion or spin–orbit coupling. Each charge starts from its own lowest site, structure and spin, which a search of many sites, rebonded shapes and random moves had found in r²SCAN and HSE06, without strain and with an older build. HSE06 relaxed the atoms to 0.005 eV/Å without strain, and to 0.01 at each strain of the series. DD-r²SCAN and r²SCAN each moved the atoms again, without strain. Each method has its own lattice and elastic constants, and its cutoff's middle is 510 eV in HSE06, 570 eV in DD-r²SCAN and 570 eV in r²SCAN. DD-r²SCAN is a dielectric-dependent global hybrid on r²SCAN, whose 25.7% of exact exchange is the inverse of r²SCAN's optical permittivity. Each relaxed cell was searched for lower electronic states. A strained one starts from the unstrained structure and magnetic order, so another form may come lower under strain. Dipoles come from the stress less the perfect supercell's, averaged over the defect's own symmetry. Charged formation energies have Kumagai and Oba's correction, with r²SCAN's static permittivity and its slope in the strain. Their dipoles take the band edge's own slope, in place of the program's estimated offset.", "known_error": "Against measurements, and as a share of their mean size, HSE06 missed the volumes of 12 dopants in Si, Ge, GaAs and diamond by 20% on average, the pressure shifts of 16 levels in Si, Ge, GaAs and InP by 19%, and the traceless dipoles of 6 defects in Si and diamond by 26%, with every clear sign right. Most of those levels' shifts are largely the band's own. No other host was checked, and so no oxide or nitride.", "definitions": "Strain and stress are positive in tension. The conventional cell's a lies along x and its b in the plane of x and y, and tensors are listed as xx, yy, zz, yz, xz and xy. The elastic dipole is minus the formation energy's slope in the strain, with the atoms' chemical potentials fixed. The relaxation volume is that energy's slope in the pressure, where 1 Å³ is 6.24 meV/GPa. It's the crystal's change of volume at a fixed number of sites. An atom's listed neighbours are only its nearest, and may leave out bonds that are over about a tenth longer. A charged defect's values depend on where its electrons go, and have the Fermi level tied to the valence band's top unless they name the conduction band. Where a strain splits either edge, dipoles and slopes take its mean, while the series takes the highest valence state and the lowest conduction one. Under biaxial strain the crystal is a film on the named plane with a free face, and under uniaxial stress a bar along the named direction with free sides, both by linear elasticity. Slopes are for the printed orientation under each equivalent plane or direction. The series takes at each sign the one that lowers the energy most, as if the defect could turn. Each charge is oriented and turned by itself, so the difference of two charges' printed slopes needn't be a level's. The values hold only for the printed form and its copies under the host's symmetry. Any form on an unlike site or along an unlike bond wasn't strained, though it can lie close in energy and have slopes of the other sign.", "notes": ["By the search it can also take the charge -3, at which it wasn't strained."], "host_crystal": {"space_group": "I4_1/amd", "a_b_c_Å": {"HSE06": [6.616, 6.616, 5.966], "DD-r²SCAN": [6.585, 6.585, 5.952], "r²SCAN": [6.623, 6.623, 5.988]}, "volume_per_atom_Å3": {"HSE06": 10.88, "DD-r²SCAN": 10.75, "r²SCAN": 10.94}, "bulk_modulus_GPa": {"HSE06": 223, "DD-r²SCAN": 238, "r²SCAN": 223}, "elastic_constants_in_HSE06_GPa": {"C11": 415, "C12": 65, "C13": 156, "C33": 491, "C44": 111, "C66": 50}, "band_gap_eV": {"HSE06": 6.49, "DD-r²SCAN": 7.79, "r²SCAN": 5.24}, "gap_under_pressure_meV_per_GPa": {"HSE06": 27.5, "DD-r²SCAN": 26.8, "r²SCAN": 27.6}, "dipole_to_add_per_unit_charge_for_the_conduction_band_in_HSE06_eV": [6.3, 6.3, 5.6, 0.0, 0.0, 0.0]}, "states": [{"charge": 1, "net_spin_μB": 0, "structure_in_HSE06": {"point_group_within_0.1_Å": "-42m", "in_words": "One P has 4 O at 1.53 Å, and lies on a site of Si, which in the perfect crystal has 4 neighbours at a mean 1.62 Å.", "nearest_atoms_Å": ["P 0.00 0.00 0.00", "O 0.00 -1.18 -0.99", "O -1.18 0.00 0.99", "O 0.00 1.18 -0.99", "O 1.18 0.00 0.99"]}, "Bader_charges_and_volumes_in_HSE06": "P +3.89 e and 2.7 Å³; the perfect host's O -1.53 e and 13.3 Å³; the perfect host's Si +3.30 e and 2.8 Å³; the perfect host's Zr +2.81 e and 9.5 Å³", "elastic_dipole_eV": {"HSE06": [-1.5, -1.5, -5.5, 0.0, 0.0, 0.0], "DD-r²SCAN": [-1.6, -1.6, -6.0, 0.0, 0.0, 0.0], "r²SCAN": [-1.4, -1.4, -5.7, 0.0, 0.0, 0.0]}, "relaxation_volume_Å3": {"HSE06": -1.6, "DD-r²SCAN": -1.7, "r²SCAN": -1.7}, "relaxation_volume_with_the_Fermi_level_at_the_conduction_band_Å3": {"HSE06": 2.8, "DD-r²SCAN": 2.6, "r²SCAN": 2.8}, "slopes_of_the_formation_energy": {"meV_per_%_of_biaxial_strain": {"(0 0 1)": {"HSE06": -6, "DD-r²SCAN": -7, "r²SCAN": -8}}, "meV_per_%_of_strain_under_uniaxial_stress": {"[1 0 0], [0 1 0]": {"HSE06": -3, "DD-r²SCAN": -3, "r²SCAN": -4}}}}, {"charge": -1, "net_spin_μB": 0, "structure_in_HSE06": {"point_group_within_0.1_Å": "m", "in_words": "One P lies between the sites, with 3 O at 1.56 to 1.58 Å and 1 Si at 2.31 Å. A site of Si, which in the perfect crystal has 4 neighbours at a mean 1.62 Å, is empty, with 3 O at 1.60 to 1.62 Å and 1 O at 1.80 Å from its middle.", "nearest_atoms_Å": ["P 0.00 0.51 0.24", "O 0.00 0.71 -1.30", "O -1.18 -0.36 0.84", "O 1.18 -0.36 0.84", "O 0.00 -1.79 -1.49", "Si 0.00 2.61 1.20"]}, "Bader_charges_and_volumes_in_HSE06": "P +2.38 e and 7.0 Å³", "elastic_dipole_eV": {"HSE06": [6.0, 5.5, 14.2, -0.6, 0.0, 0.0], "DD-r²SCAN": [5.9, 5.0, 14.4, -0.8, 0.0, 0.0], "r²SCAN": [5.7, 5.1, 13.9, -0.6, 0.0, 0.0]}, "relaxation_volume_Å3": {"HSE06": 5.4, "DD-r²SCAN": 5.0, "r²SCAN": 5.2}, "relaxation_volume_with_the_Fermi_level_at_the_conduction_band_Å3": {"HSE06": 0.9, "DD-r²SCAN": 0.7, "r²SCAN": 0.8}, "slopes_of_the_formation_energy": {"meV_per_%_of_biaxial_strain": {"(0 0 1)": {"HSE06": -25, "DD-r²SCAN": -18, "r²SCAN": -19}}, "meV_per_%_of_strain_under_uniaxial_stress": {"[1 0 0]": {"HSE06": -14, "DD-r²SCAN": -13, "r²SCAN": -12}, "[0 1 0]": {"HSE06": -10, "DD-r²SCAN": -4, "r²SCAN": -6}}}}], "levels": [{"transition": "(+1/-1)", "above_the_valence_band_eV": {"HSE06": 5.66, "DD-r²SCAN": 6.52, "r²SCAN": 4.79}, "growth_of_its_distance_from_the_valence_band_meV_per_GPa": {"HSE06": 22, "DD-r²SCAN": 21, "r²SCAN": 21}, "growth_of_its_distance_from_the_conduction_band_meV_per_GPa": {"HSE06": 6, "DD-r²SCAN": 6, "r²SCAN": 6}}], "agreement_of_the_methods": "Each of the defect's volumes and slopes has 3 methods. Of the 10 that aren't close to zero, they agree on every sign, and their range is a median 12% of the largest size. They agree on the order of the charges' volumes.", "series_in_HSE06": {"hydrostatic_pressure": {"volume_change_%": [-1.5, 0.0, 1.5], "pressure_GPa": [3.49, 0.0, -3.21], "band_gap_eV": [6.585, 6.493, 6.4], "charge_+1": {"change_in_formation_energy_meV": [-34, 0, 32], "the_same_at_the_conduction_band_meV": [58, 0, -61], "mean_distance_from_P_to_its_4_nearest_O_Å": [1.531, 1.534, 1.538]}, "charge_-1": {"change_in_formation_energy_meV": [105, 0, -117], "mean_distance_from_P_to_its_3_nearest_O_Å": [1.569, 1.573, 1.577]}, "(+1/-1)_above_the_valence_band_eV": [5.731, 5.661, 5.587]}, "biaxial_strain_on_(0 0 1)": {"strain_%": [-2.0, -1.0, 0.0, 1.0, 2.0], "stress_GPa": [-8.5, -4.03, 0.0, 3.61, 6.8], "volume_change_per_unit_strain": 1.37, "band_gap_eV": [6.677, 6.583, 6.493, 6.401, 6.307], "rise_of_the_valence_top_beyond_its_mean_slope_meV": [0, 2, 0, 2, 7], "charge_+1": {"change_in_formation_energy_meV": [-1, 6, 0, -7, -20], "the_same_at_the_conduction_band_meV": [182, 95, 0, -100, -206], "mean_distance_from_P_to_its_4_nearest_O_Å": [1.529, 1.532, 1.534, 1.536, 1.538]}, "charge_-1": {"change_in_formation_energy_meV": [31, 18, 0, -32, -76], "mean_distance_from_P_to_its_3_nearest_O_Å": [1.567, 1.57, 1.573, 1.576, 1.578]}, "(+1/-1)_above_the_valence_band_eV": [5.677, 5.667, 5.661, 5.649, 5.633]}, "uniaxial_stress_along_[1 0 0]_unless_another_is_named": {"strain_%": [-1.0, 0.0, 1.0], "stress_GPa": [-3.79, 0.0, 3.49], "volume_change_per_unit_strain": 0.65, "band_gap_eV": [6.536, 6.493, 6.449], "charge_+1": {"change_in_formation_energy_meV": [2, 0, -4], "the_same_at_the_conduction_band_meV": [45, 0, -48], "mean_distance_from_P_to_its_4_nearest_O_Å": [1.533, 1.534, 1.535]}, "charge_-1": {"direction": ["[0 1 0]", null, "[1 0 0]"], "change_in_formation_energy_meV": [3, 0, -14], "mean_distance_from_P_to_its_3_nearest_O_Å": [1.572, 1.573, 1.574]}, "(+1/-1)_above_the_valence_band_eV": [5.661, 5.661, 5.656]}}, "run_times": ["HSE06 relaxation and search for lower states of the perfect supercell, in the DFT code (180 atoms): 40 s on one H100.", "HSE06 relaxation and search for lower states, in the DFT code, 2 runs (180 atoms): 34 to 41 s each on one H200.", "HSE06 relaxations and searches for lower states under strain of the perfect supercell, in the DFT code, 4 runs (180 atoms): 57 to 122 s each on one H200.", "HSE06 relaxations and searches for lower states under strain, in the DFT code, 2 runs (180 atoms): 209 to 215 s each on one H200.", "DD-r²SCAN relaxation and search for lower states of the perfect supercell, in the DFT code (180 atoms): 60 s on one H100.", "DD-r²SCAN relaxation and search for lower states, in the DFT code, 2 runs (180 atoms): 47 to 49 s each on one H200.", "r²SCAN relaxation and search for lower states of the perfect supercell, in the DFT code (180 atoms): 416 s on 8 vCPUs (AMD EPYC).", "r²SCAN relaxation and search for lower states, in the DFT code, 2 runs (180 atoms): 228 to 235 s each on 8 vCPUs (AMD EPYC)."]}